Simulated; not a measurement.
{"formula": "Mg5WIr6", "space_group": "Immm", "property": "orbital make-up of the electronic states", "method": {"name": "r²SCAN, with Löwdin's projections of the states", "program": "our DFT code", "known_error": "In our tests on 61 crystals, our DFT code and VASP agreed within 0.05 eV on a centre and 1 point on a share nine times in ten, but another choice of orbitals often changes a share by 10 to 60% of itself, and typically moves a centre by 0.1 eV, or by 0.3 for an early metal's d and 0.7 for a metal's p."}, "notes": ["Our DFT code projects the states on free atoms' orbitals, made orthogonal by Löwdin's method, and our own script averages over energy, so counts and shares are approximate.", "A shell's centre is the mean energy of the middle 80% of its filled states, over all its element's atoms, and its marks are the means around their 10% and 90% points. Its count includes its share of the bonds, so a formally empty shell has one too.", "Energies are from the Fermi level, and states are counted down to −12 eV, or −17 for W 5d. A shell may have gaps between its marks, so its centre is a mean and needn't be a level. Weight in a distant band can pull a mark far out, and the centre too.", "Densities of states are of both spins, and are converged to about 5%, except beside narrow peaks and in dips. Those at the Fermi level are averaged over about 0.1 eV, so beside a steep edge they take in its tail.", "The rest of the states lies in shells that aren't named, such as most elements' outer s, or in no orbital, as between the atoms. Most metals' empty p shells aren't projected on, so their neighbours' counts and shares take in part of that weight.", "These states are calculated without spin–orbit coupling, which would split Ir 5d and W 5d."], "values": {"filled_shells": {"W 5d": {"electrons_per_atom": 4.7, "centre_eV": -4.2, "lower_mark_eV": -5.6, "upper_mark_eV": -1.4}, "Ir 5d": {"electrons_per_atom": 8.4, "centre_eV": -2.67, "lower_mark_eV": -4.8, "upper_mark_eV": -1.0}}, "states_at_the_fermi_level_per_eV_per_atom": 0.31, "mean_states_per_eV_per_atom_in_ranges_from_the_fermi_level": {"−1.5 to 0 eV": 0.78, "−0.3 to 0 eV": 0.33, "0 to 0.3 eV": 0.26, "0 to 1.5 eV": 0.42}, "shares_at_the_fermi_level_percent": {"Ir 5d": 52, "W 5d": 9, "the rest": 39}, "states_at_the_fermi_level_per_eV_per_atom_of_its_element": {"W 5d": 0.34, "Ir 5d": 0.33}}, "structure": {"cell": {"a": 4.379, "b": 6.197, "c": 13.072}, "sites": [["Mg", "2a", 0, 0, 0], ["Mg", "4i", 0, 0, 0.3288], ["Mg", "4j", 0.5, 0, 0.1666], ["W", "2d", 0.5, 0, 0.5], ["Ir", "4h", 0, 0.2405, 0.5], ["Ir", "8l", 0, 0.2553, 0.1623]], "relaxed_in": "r²SCAN", "starting_structure": "a guess, made by putting other elements into another crystal's structure, and relaxing or resizing it with learned potentials"}, "ground_state": {"method": "r²SCAN", "program": "our DFT code", "energy_above_hull_meV_per_atom": 0, "magnetic_order": "none"}, "notes_on_the_results": {"notes": ["Within 1.5 eV of the Fermi level the density of states, per eV and atom and averaged over about 0.1 eV, is highest (1.43) at the lower end of that range. Within 1.5 eV of the Fermi level it is lowest (0.092) at +0.80 eV."]}, "run_times": {"this_property": ["Our DFT code, r²SCAN single point with density of states (12 atoms, 9×9×9 k-mesh, 16×16×16 k-mesh for the density of states): 52 s on 16 vCPUs (AMD EPYC)."]}}